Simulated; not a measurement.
{"property": "segregation of a dopant, solute or vacancy to a planar fault", "host": "RuAl", "host_structure": "B2", "fault": "top of the slip by [0 0 1] on (1 1 0)", "guest": "Nb on a site of Al", "series": ["Guests on sites of Al at the top of the slip by [0 0 1] on (1 1 0) in B2 RuAl"], "definition": "A segregation energy is that of the cell with the guest at a site, less that with it at the reference, 9.5 Å from the fault's middle. A negative one means that the fault binds the guest. The crystal has slipped by 0.50 of the vector, where its energy is highest, so a negative one lowers the barrier to slip.", "method": "r²SCAN, with plane waves and PAW, in a fixed periodic cell of 120 sites, in which the faults lie 21 Å apart and the guest 8.4 Å from its images. The learned potential PET-MAD, which knows no charge, relaxed 15 starts, with the guest or its neighbours pushed off each site. r²SCAN relaxed every atom, from each ideal site, keeping each start's symmetry, with each atomic plane's centre held sideways. The plane waves faded out smoothly about a cutoff of 450 eV, with Gaussian smearing of 0.2 eV, and energies are taken to zero width. It was relaxed on 3×3×1 k-points, and its energy is on 9×8×3. The DFT code's search for lower electronic states ran on each final structure, on the coarser mesh, and included magnetic ones. PBEsol and RPBE repeated the main sites as single points on r²SCAN's structures, at 360 and 360 eV. The structures were scaled by 0.998 for PBEsol and 1.013 for RPBE, which brings the pure host to that functional's own volume. There is no spin–orbit coupling, and no vibration or temperature. Neighbours are listed out to 3.15 Å, or to 1.22 times the nearest one's distance if that is more.", "known_errors": "These segregation energies haven't been checked against measurements. Wider or longer cells, or denser k-meshes, moved the energies of ten substitutional solutes in nonmagnetic elemental metals by 0.005 eV (5%) on average, and at most by 0.02. Larger cells weren't tried in compounds. A search with three times the starts and no symmetry changed one of 13 cases drawn at random, none of them an interstitial, by over 0.01 eV. That was Ni in TiN, by 0.06, which can leave its site in several directions. A metal's expansion is an estimate, corrected by the finer mesh's stress and a guessed stiffness, and can differ by 0.05 Å from its relaxed structure's.", "doubts": ["Some of these results are doubtful; see the notes after them."], "segregation_energy_on_the_site_nearest_the_fault's_middle_eV": {"r2SCAN": 0.853, "PBEsol": 0.677, "RPBE": 0.676}, "agreement": "The methods agree on the sign. They span 0.177, or 24% of their mean size.", "lowest_site_near_the_fault": {"height_ang": -5.3, "segregation_energy_eV": {"r2SCAN": -0.008, "PBEsol": -0.001, "RPBE": 0.004}}, "sites": [{"height_ang": -1.22, "segregation_energy_eV": {"r2SCAN": 0.853, "PBEsol": 0.677, "RPBE": 0.676}, "r2SCAN": {"without_the_guest": {"neighbours_ang": "1 Ru at 2.441, 2 Ru at 2.470, 4 Ru at 2.602, 2 Al at 2.848, 2 Al at 2.983", "bader_charge_e": 1.98, "moment_muB": -0.01}, "neighbours_ang": "1 Ru at 2.491, 1 Ru at 2.578, 1 Ru at 2.584, 2 Ru at 2.646, 2 Ru at 2.652, 2 Al at 2.979, 2 Al at 3.025", "move_off_the_site_ang": 0.17, "bader_charge_e": 1.29, "moment_muB": -0.03, "segregation_on_the_coarser_mesh_eV": 0.864}}, {"height_ang": -3.13, "segregation_energy_eV": {"r2SCAN": 0.142, "PBEsol": 0.098, "RPBE": 0.091}, "r2SCAN": {"without_the_guest": {"neighbours_ang": "4 Ru at 2.584, 2 Ru at 2.595, 2 Ru at 2.675, 2 Al at 2.848, 2 Al at 2.983, 2 Al at 3.021", "bader_charge_e": 2.11, "moment_muB": -0.0}, "neighbours_ang": "2 Ru at 2.601, 4 Ru at 2.612, 2 Ru at 2.740, 2 Al at 2.908, 1 Al at 2.998, 1 Al at 3.003, 2 Al at 3.009", "move_off_the_site_ang": 0.05, "bader_charge_e": 1.38, "moment_muB": -0.02, "segregation_on_the_coarser_mesh_eV": 0.115}}, {"height_ang": -5.3, "segregation_energy_eV": {"r2SCAN": -0.008, "PBEsol": -0.001, "RPBE": 0.004}, "r2SCAN": {"without_the_guest": {"neighbours_ang": "4 Ru at 2.580, 4 Ru at 2.584, 2 Al at 2.957, 2 Al at 2.983, 2 Al at 3.021", "bader_charge_e": 2.12, "moment_muB": 0.0}, "neighbours_ang": "2 Ru at 2.612, 4 Ru at 2.617, 2 Ru at 2.638, 2 Al at 2.973, 2 Al at 2.991, 2 Al at 3.042", "move_off_the_site_ang": 0.02, "bader_charge_e": 1.38, "moment_muB": -0.0, "segregation_on_the_coarser_mesh_eV": -0.05}}, {"height_ang": -7.37, "segregation_energy_eV": {"r2SCAN": -0.052}, "r2SCAN": {"without_the_guest": {"neighbours_ang": "6 Ru at 2.585, 2 Ru at 2.592, 2 Al at 2.957, 2 Al at 2.983, 2 Al at 3.002", "bader_charge_e": 2.11, "moment_muB": 0.0}, "neighbours_ang": "4 Ru at 2.621, 3 Ru at 2.630, 1 Ru at 2.634, 2 Al at 2.984, 2 Al at 2.992, 2 Al at 3.011", "move_off_the_site_ang": 0.01, "bader_charge_e": 1.37, "moment_muB": 0.0, "segregation_on_the_coarser_mesh_eV": -0.074}}, {"height_ang": -9.51, "role": "the reference", "stands_at_eV": 0.0, "r2SCAN": {"without_the_guest": {"neighbours_ang": "8 Ru at 2.582, 2 Al at 2.969, 2 Al at 2.983, 2 Al at 3.002", "bader_charge_e": 2.12, "moment_muB": -0.0}, "neighbours_ang": "6 Ru at 2.620, 2 Ru at 2.630, 4 Al at 2.992, 2 Al at 3.012", "move_off_the_site_ang": 0.01, "bader_charge_e": 1.37, "moment_muB": 0.0}}], "clean_fault_r2SCAN": {"energy_mJ_per_m2": 1130, "expansion_along_the_normal_ang": 0.31, "volume_for_each_site_ang3": 13.47}, "perfect_crystal_r2SCAN": {"space_group": "Pm-3m (221)", "unstrained_cell_to_which_the_indices_refer": {"a_ang": 2.983, "b_ang": 2.983, "c_ang": 2.983, "alpha": 90.0, "beta": 90.0, "gamma": 90.0}, "bulk_modulus_at_fixed_shape_and_sites_GPa": 220}, "structures_r2SCAN": {"about": "The atoms are those nearest the guest, in Å from it, with z along the fault's normal.", "cell_ang": [[0.0, 8.438, 0.0], [-8.95, 0.0, 0.0], [-1.492, 0.0, 21.407]], "at_a_height_of_-1.22_ang": ["Nb 0.000 0.000 0.000", "Ru -0.002 0.000 2.491", "Ru 1.480 0.000 -2.111", "Ru -1.486 0.000 -2.114", "Ru 1.543 2.147 0.112", "Ru 1.543 -2.147 0.112", "Ru -1.552 2.148 0.108", "Ru -1.552 -2.148 0.108", "Al -0.003 2.130 -2.083", "Al -0.003 -2.130 -2.083", "Al 3.019 0.000 -0.172", "Al -3.021 0.000 -0.174", "Al -1.510 2.123 2.572", "Al -1.510 -2.123 2.572", "Al 1.506 2.124 2.575", "Al 1.506 -2.124 2.575", "Ru 2.960 0.000 2.259", "Ru -2.968 0.000 2.258", "Al -0.005 4.219 -0.178", "Al 2.994 2.113 -2.111", "Al 2.994 -2.113 -2.111", "Al -2.998 2.112 -2.114", "Al -2.998 -2.112 -2.114", "Al -0.001 0.000 -4.251"], "at_the_reference": ["Nb 0.000 0.000 0.000", "Ru 1.519 0.000 2.134", "Ru -1.517 2.136 0.010", "Ru -1.517 -2.136 0.010", "Ru 1.517 2.137 0.009", "Ru 1.517 -2.137 0.009", "Ru -1.521 0.000 2.134", "Ru -1.514 0.000 -2.149", "Ru 1.515 0.000 -2.151", "Al 0.000 2.123 -2.108", "Al 0.000 -2.123 -2.108", "Al 2.991 0.000 -0.012", "Al -2.993 0.000 -0.013", "Al -0.001 2.118 2.141", "Al -0.001 -2.118 2.141", "Al 0.000 0.000 4.218", "Al -0.001 4.219 -0.012", "Al -2.995 2.116 -2.107", "Al -2.995 -2.116 -2.107", "Al 2.995 2.117 -2.107", "Al 2.995 -2.117 -2.107", "Al 2.994 2.118 2.143", "Al 2.994 -2.118 2.143", "Al -2.995 2.119 2.143", "Al -2.995 -2.119 2.143", "Al -0.001 0.000 -4.253"]}, "notes_on_the_results": {"doubts": ["The two farthest sites differ by 0.052 eV, or 6% of the largest energy near the fault, so the reference is that uncertain.", "r²SCAN gave the host's atoms moments of up to 0.39 μB, though it isn't a magnet, and magnetised the fault even without a guest. It tends to overstate metals' magnetism.", "This is the straight path's top. Without a guest, a path that relaxes sideways is 9% lower in r²SCAN."]}, "run_times": ["r²SCAN relaxation of the perfect crystal, in the DFT code (2 atoms): 15 s on 8 vCPUs (AMD EPYC).", "r²SCAN single points of the perfect crystal, in the DFT code (20 atoms): 61 s on 8 vCPUs (AMD EPYC).", "r²SCAN relaxations and single points along a slip, in the DFT code (20 atoms): 681 s on 16 vCPUs (AMD EPYC).", "a search of a guest's sites and forms on the learned potential PET-MAD (120 atoms): 28 s on 16 vCPUs (Intel Xeon).", "r²SCAN runs of the wide cell without a guest, in the DFT code, 2 runs (120 atoms): 161 to 501 s each on 16 vCPUs (AMD EPYC, Intel Xeon).", "r²SCAN relaxation and single point of a guest at one site, in the DFT code, 5 runs (120 atoms): 2,259 to 3,935 s each on 32 vCPUs (AMD EPYC 9755, Intel Xeon).", "PBEsol search for the perfect crystal's volume, in the DFT code (2 atoms): 6 s on 8 vCPUs (AMD EPYC).", "PBEsol single points on r²SCAN's structures, in the DFT code, 4 runs (120 atoms): 573 to 907 s each on 32 vCPUs (AMD EPYC 9755, Intel Xeon).", "RPBE search for the perfect crystal's volume, in the DFT code (2 atoms): 9 s on 8 vCPUs (AMD EPYC).", "RPBE single points on r²SCAN's structures, in the DFT code, 4 runs (120 atoms): 574 to 851 s each on 32 vCPUs (AMD EPYC 9755)."]}